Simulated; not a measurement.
{"reaction": "MoHCp(CO)2 + SiH2Cl2 → MoH2(SiHCl2)Cp(CO)2", "what": "Oxidative addition in the gas: the metal inserts into the Si–H bond of SiH2Cl2.", "abbreviations": {"Cp": "cyclopentadienyl, C5H5"}, "about": "One reaction of two uncharged molecules in the gas. The first is a precursor for atomic layer or chemical vapour deposition, a fragment of one or the product of its earlier exchanges, and the other a co-reactant, etchant, by-product or radical that it may meet. Such reactions run where doses overlap, and are only analogues of those on a surface. The reaction was listed by rule, so the same pair may react faster in another way, and its molecules may never have been made. Each is taken as a monomer, though some, such as BH3 and many of Al's, dimerise. Formulas show which atoms are joined, and no multiple bonds.", "method": {"program": "PySCF 2.15.1, in Gaussian basis sets with density fitting. Elements beyond Kr have scalar-relativistic core potentials, and lighter ones no relativity.", "search": "The learned potential OrbMol-v2 searched each molecule's shapes, conformers and spins. It sought the path from random guesses with the bonds half made, and by drawing the free molecules together, and followed each saddle down on both sides. Isomers of one complex are taken to interconvert freely.", "structures": "The lowest few forms of each molecule and the lowest path's saddles were relaxed in ωB97X-D3(BJ), in def2-TZVP with def2-SVP on C and H. So were that path's intermediates, and the reactants' complex and the deepest one where the potential binds them by over 34 kJ/mol, in one whole spin. That functional also gave the harmonic vibrations (by finite differences), the dipoles, the Mayer bond orders and the Hirshfeld charges, whose free atoms are spherical, spin-restricted Hartree–Fock ones.", "energies": "Single points on those structures in def2-TZVPD, with no counterpoise correction. ωB97M-V is the main method, and each molecule has the spin that is lowest in it. Open shells are unrestricted, and so is a singlet saddle, pair's complex or molecule with a partly filled d shell, where ωB97X-D3(BJ) finds that lower. Those states were tested for stability only in that functional, from which the others start. The d⁰ molecules of Cr, Ru and Os were tested too, unless a doubt says otherwise, but are taken as open shells only where all four functionals prefer that by 8 kJ/mol or more, since exact exchange favours it. Other singlet molecules are restricted and untested. r²SCAN has no exact exchange, and usually puts barriers too low. Spin–orbit coupling is left out, but for the levels of free O, OH and halogen atoms, which are from separate first-order PBE0 runs in our DFT code.", "thermal_terms": "Ideal gases at 1 bar, of rigid rotors with unscaled harmonic vibrations, each in one conformer. The entropy of modes under about 100 cm⁻¹ is damped by Grimme's formula. All the methods share these terms.", "rates": "Transition-state theory from the free reactants over each saddle, with Eckart's tunnelling. That is in series with their meeting, as hard spheres 5 Å across, and with the products' parting, by detailed balance with such a meeting (or for a single product, with its falling apart at kT/h). They're forward rates, in the limit of high pressure, with any complex in a steady state. An error of 10 kJ/mol changes one eightfold at 300 °C. The shared entropies' error can be tenfold too, and isn't in the spread."}, "known_errors": ["Against measurements on small molecules, ωB97M-V missed three of our five marks. Its reaction enthalpies are off by 7 kJ/mol on average (8%) in 27 cases with no transition metal, which passed, and by 20 (24%) in 14 with one, which missed. Its 16 rates of abstraction are off threefold on average, which passed. Its 12 other rates are off twentyfold, and their changes between like cases by 106%, which missed. The worst are its only two of transition metals: Ti(NMe2)4 with NH3 is ten million times too slow, for no known reason, and Fe(CO)4 with H2, which changes spin, 20,000 times too fast. Its 20 activation energies are off by 7 kJ/mol (42%), which missed. In that order CCSD(T), which lacks that Ti case, is off by 6%, 16%, elevenfold, eightfold and 21%. Four more cases have no calculated rate. Nearly all the rates are of silanes and germanes, and none is of Mo, W, Ru, Rh or Ir, nor of an exchange between centres, a silylation, an addition to an oxo or a transfer of O.", "In 47 random cases with a rate, most of them small, a separate search from other random starts gave one over ten times higher in 1 (2%), by 300,000 times, and over ten times lower in 2.", "DFT refines only the potential's lowest saddle for a stage, unless that fails. "], "molecules": {"MoHCp(CO)2": {"spin": "singlet", "other_spins_over_it_kJ_mol": {"triplet": {"ωB97M-V": 9.6, "PW6B95-D3(BJ)": 25.3, "PBE0-D3(BJ)": 18.6, "r²SCAN-D4": 17.5}}, "charges_e": ["Mo +0.36"], "dipole_D": 3.51, "symmetry_number": 1}, "SiH2Cl2": {"spin": "singlet", "reacting_bonds": ["Si–H 1.47 Å, order 0.94"], "charges_e": ["Si +0.35"], "dipole_D": 1.23, "symmetry_number": 2}, "MoH2(SiHCl2)Cp(CO)2": {"spin": "singlet", "reacting_bonds": ["Mo–Si 2.48 Å, order 0.80", "Mo–H 1.71 Å, order 0.59"], "charges_e": ["Mo +0.29"], "dipole_D": 4.77, "symmetry_number": 1}}, "the_parted_bond_in_the_product": "Si–H 1.92 Å, order 0.25", "reaction_enthalpy_at_298_K_kJ_mol": {"ωB97M-V": -165.7, "PW6B95-D3(BJ)": -164.2, "PBE0-D3(BJ)": -177.4, "r²SCAN-D4": -166.6, "range": "13.2 kJ/mol, 8% of their mean size", "signs": "agree"}, "of_which_zero_point_kJ_mol": 6.1, "reaction_entropy_at_298_K_J_mol_K": -187.3, "ωB97M-V_reaction_free_energy_at_1_bar_kJ_mol": {"100 °C": -95.2, "200 °C": -75.9, "300 °C": -56.7, "400 °C": -37.6}, "paths": [{"whole_spin": "singlet", "tries": 88, "path": "The lowest found. A lower one may exist.", "stages": [{"no_barrier": "On the potential the free reactants can fall together into the product with no barrier. ωB97X-D3(BJ) single points at 26 places on that approach, from +7 to -194 kJ/mol over those molecules in their lowest spins, show none over 4 kJ/mol, though one between two of them wouldn't show, and that functional and basis tend to bind more than ωB97M-V does."}], "lowest_complexes_found": [{"what": "the reactants' complex", "enthalpy_over_the_free_reactants_at_298_K_kJ_mol": {"ωB97M-V": -75.7, "PW6B95-D3(BJ)": -77.4, "PBE0-D3(BJ)": -81.1, "r²SCAN-D4": -74.7, "range": "6.4 kJ/mol, 8% of their mean size", "signs": "agree"}, "entropy_at_298_K_J_mol_K": -171.7, "parting": ["Si–H 1.47 Å, order 0.94"], "forming": ["Mo–Si 3.21 Å, order 0.16", "Mo–H 3.45 Å, order 0.00"], "other_bonds_between_the_two": ["Mo–Cl 2.55 Å, order 0.43", "H–Si 2.03 Å, order 0.22"], "charge_on_the_first_reactants_atoms_e": -0.01}]}], "rates": {"no_saddle": "The methods enter only by the reaction's free energy, so their agreement says nothing of the rate's error.", "°C": [100, 200, 300, 400], "log10_rate_constant_cm3_per_molecule_and_s": {"hard spheres": [-9.6, -9.5, -9.5, -9.4]}, "ωB97M-V_log10_chance_per_collision": [0.0, 0.0, 0.0, 0.0], "ωB97M-V_limited_at_300_°C_by": "the reactants' meeting, so this is only a ceiling, and the need to line up can make the real rate far lower"}, "doubts": ["A single product has to lose its energy in collisions, so at a reactor's low pressure the rate can be far lower, or the product may fall apart in another way."], "notes_on_the_results": {"doubts": ["In the product the parted bond is only 0.45 Å longer than it was, so some of it remains, as a bridge or as in a σ complex."]}, "run_times": ["search over shapes, conformers and spins, with the learned potential OrbMol-v2, 3 runs (5 to 21 atoms): 13 to 159 s each on 4 vCPUs (AMD EPYC, Intel Xeon).", "ωB97X-D3(BJ) relaxations and vibrations, and single points in four functionals, in PySCF (16 atoms): 6,035 s on 8 vCPUs (AMD EPYC).", "ωB97X-D3(BJ) relaxations and vibrations, and single points in four functionals, in PySCF (5 atoms): 66 s on 4 vCPUs (AMD EPYC).", "ωB97X-D3(BJ) relaxations and vibrations, and single points in four functionals, in PySCF, 3 runs (21 atoms): 3,613 to 5,340 s each on 16 vCPUs (Intel Xeon).", "search for a reaction's path, with the learned potential OrbMol-v2 (21 atoms): 958 s on 16 vCPUs (AMD EPYC).", "ωB97X-D3(BJ) single points along a path, in PySCF (21 atoms): 1,829 s on 16 vCPUs (AMD EPYC).", "ωB97X-D3(BJ) relaxation of a complex, its vibrations, and single points in four functionals, in PySCF (21 atoms): 3,123 s on 16 vCPUs (AMD EPYC).", "search for forms with a further donor on the metal, with the learned potential OrbMol-v2 (21 atoms): 79 s on 8 vCPUs (Intel Xeon)."]}